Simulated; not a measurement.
{"formula": "LiTcO4", "space_group": "P-1", "property": "Bader charges", "method": {"name": "r²SCAN, with Bader's analysis of the density", "program": "our DFT code", "known_error": "In our tests on over 100 crystals, our DFT code's and VASP's mean charges of an element differed by 0.01 e in the median, and by about 0.3 e at most, in perchlorates, where our DFT code's match a calculation with all the electrons."}, "notes": ["Sites are numbered by element in the order of the structure's list, and are given only where an element's atoms differ by 0.05 e or more.", "A Bader charge is not an oxidation state: in a salt it's usually smaller, and in an alloy it also counts how the atoms share the space.", "Our own script averages the atoms' charges, and gives any maximum of the density on a bond between two like atoms of a non-metal or metalloid to those atoms.", "The remaining notes are on the crystal's structure and ground state.", "The gap in r²SCAN is typically 20 to 30% too narrow, by our tests."], "values": {"mean_charges_e": {"Li": 0.92, "Tc": 2.63, "O": -0.89}, "charges_of_unlike_sites_e": {"O1": -0.85, "O2": -0.91, "O3": -0.86, "O4": -0.96, "O5": -0.82, "O6": -0.93, "O7": -0.84, "O8": -0.86, "O9": -0.86, "O10": -0.94, "O11": -0.94, "O12": -0.89}, "mean_basin_volumes_Å3": {"Li": 3.2, "Tc": 11.0, "O": 17.3}}, "structure": {"cell": {"a": 6.864, "b": 8.39, "c": 9.588, "alpha": 96.84, "beta": 106.61, "gamma": 101.42}, "sites": [["Li", "2i", 0.0358, 0.1903, 0.4915], ["Li", "2i", 0.2455, 0.8018, 0.0908], ["Li", "2i", 0.4646, 0.383, 0.7133], ["Tc", "2i", 0.0054, 0.4942, 0.7559], ["Tc", "2i", 0.2046, 0.0938, 0.8407], ["Tc", "2i", 0.4748, 0.2045, 0.3764], ["O", "2i", 0.0465, 0.3581, 0.3468], ["O", "2i", 0.0559, 0.0252, 0.6575], ["O", "2i", 0.0727, 0.1975, 0.9316], ["O", "2i", 0.1415, 0.3745, 0.6802], ["O", "2i", 0.1549, 0.5877, 0.931], ["O", "2i", 0.2274, 0.6276, 0.2426], ["O", "2i", 0.2529, 0.9291, 0.92], ["O", "2i", 0.2742, 0.8097, 0.5468], ["O", "2i", 0.3388, 0.0315, 0.2457], ["O", "2i", 0.3621, 0.2229, 0.5154], ["O", "2i", 0.4418, 0.2217, 0.8531], ["O", "2i", 0.4798, 0.3766, 0.2962]], "relaxed_in": "r²SCAN", "starting_structure": "a guess, made by putting other elements into another crystal's structure, and relaxing or resizing it with learned potentials"}, "ground_state": {"method": "r²SCAN", "program": "our DFT code", "energy_above_hull_meV_per_atom": 0, "magnetic_order": "none"}, "run_times": {"this_property": ["Our DFT code, r²SCAN single point with Bader charges (36 atoms, 96 k-points): 49 s on 16 vCPUs (Intel Xeon)."]}}